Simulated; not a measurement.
{"series": "Defects on a site of Hf in polar Hf0.5Zr0.5O2 with its cations ordered, at the charge -1", "what_changes": "the guest", "about": "These values are gathered from the members' own records, and the series may have further members that aren't given here. A pair of members is compared in the methods that have both. The methods disagree on it if two put it in opposite orders, each by more than any stated margin, and it's otherwise too close to tell if one is within that margin. Signs are counted likewise. A percentage is null where the mean size is within the margin. Agreement between methods doesn't show that they're right.", "quantities": [{"quantity": "the relaxation volume with the Fermi level tied to the valence band's edge, in Å³", "methods_and_checks": ["Plane-wave PAW DFT, from supercells' stresses, with each method on its own lattice. Against measurements, and as a share of their mean size, HSE06 missed the volumes of 12 dopants in Si, Ge, GaAs and diamond by 20% on average, the pressure shifts of 16 levels in Si, Ge, GaAs and InP by 19%, and the traceless dipoles of 6 defects in Si and diamond by 26%, with every clear sign right. Most of those levels' shifts are largely the band's own. No other host was checked, and so no oxide or nitride."], "members": [{"member": "Ag on a site of Hf", "HSE06": 1.4, "DD-r²SCAN": 1.1, "r²SCAN": 1.6}, {"member": "Al on a site of Hf", "HSE06": -2.2, "DD-r²SCAN": -2.4, "r²SCAN": -2.1}, {"member": "Au on a site of Hf", "HSE06": 1.1, "DD-r²SCAN": 0.8, "r²SCAN": 1.1}, {"member": "Co on a site of Hf", "HSE06": -0.8, "DD-r²SCAN": -1.0, "r²SCAN": -0.6}, {"member": "Cr on a site of Hf", "HSE06": -0.9, "DD-r²SCAN": -1.0, "r²SCAN": -0.9}, {"member": "Cu on a site of Hf", "HSE06": -1.2, "DD-r²SCAN": -1.5, "r²SCAN": -1.0}, {"member": "Fe on a site of Hf", "HSE06": -0.7, "DD-r²SCAN": -0.8, "r²SCAN": -0.7}, {"member": "Ga on a site of Hf", "HSE06": -0.2, "DD-r²SCAN": -0.5, "r²SCAN": -0.2}, {"member": "La on a site of Hf", "HSE06": 14.5, "DD-r²SCAN": 14.7, "r²SCAN": 14.8}, {"member": "Mg on a site of Hf", "HSE06": 1.3, "DD-r²SCAN": 1.3, "r²SCAN": 1.1}, {"member": "Mn on a site of Hf", "HSE06": -1.8, "DD-r²SCAN": -1.8, "r²SCAN": -1.8}, {"member": "Pt on a site of Hf", "HSE06": 1.7, "DD-r²SCAN": 1.6, "r²SCAN": 1.8}, {"member": "Rh on a site of Hf", "HSE06": 1.2, "DD-r²SCAN": 1.1, "r²SCAN": 1.4}, {"member": "Sb on a site of Hf", "HSE06": 9.5, "DD-r²SCAN": 9.6, "r²SCAN": 9.7}, {"member": "Sc on a site of Hf", "HSE06": 0.8, "DD-r²SCAN": 1.0, "r²SCAN": 0.9}, {"member": "Si on a site of Hf", "HSE06": 3.2, "DD-r²SCAN": 3.4, "r²SCAN": 3.2}, {"member": "Ta on a site of Hf", "HSE06": 1.0, "DD-r²SCAN": 1.7, "r²SCAN": 1.1}, {"member": "Ti on a site of Hf", "HSE06": -0.8, "DD-r²SCAN": -0.7, "r²SCAN": -0.8}, {"member": "Y on a site of Hf", "HSE06": 7.2, "DD-r²SCAN": 7.4, "r²SCAN": 7.5}], "agreement": {"margin": 0.7, "all methods": {"on_each_member's_sign": {"agree": 15, "disagree": 0, "too_close_to_tell": 4}, "on_each_pair's_order": {"agree": 134, "disagree": 0, "too_close_to_tell": 37}}, "DD-r²SCAN against HSE06": {"on_each_member's_sign": {"agree": 16, "disagree": 0, "too_close_to_tell": 3}, "on_each_pair's_order": {"agree": 134, "disagree": 0, "too_close_to_tell": 37}, "mean_difference": -0.0158, "mean_absolute_difference_as_percent_of_the_mean_size": 7.2, "mean_absolute_difference_in_changes_between_members_as_percent_of_their_mean_size": 6.7}, "r²SCAN against HSE06": {"on_each_member's_sign": {"agree": 16, "disagree": 0, "too_close_to_tell": 3}, "on_each_pair's_order": {"agree": 135, "disagree": 0, "too_close_to_tell": 36}, "mean_difference": 0.0947, "mean_absolute_difference_as_percent_of_the_mean_size": 4.3, "mean_absolute_difference_in_changes_between_members_as_percent_of_their_mean_size": 3.4}}}]}